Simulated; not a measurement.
{"formula": "Ba4Si2Te5Se3", "space_group": "P1", "property": "orbital make-up of the electronic states", "method": {"name": "r²SCAN+rVV10, with Löwdin's projections of the states", "program": "our DFT code", "known_error": "In our tests on 61 crystals, our DFT code and VASP agreed within 0.05 eV on a centre and 1 point on a share nine times in ten, but another choice of orbitals often changes a share by 10 to 60% of itself, and typically moves a centre by 0.1 eV, or by 0.3 for an early metal's d and 0.7 for a metal's p."}, "notes": ["Our DFT code projects the states on free atoms' orbitals, made orthogonal by Löwdin's method, and our own script averages over energy, so counts and shares are approximate.", "A shell's centre is the mean energy of the middle 80% of its filled states, over all its element's atoms, and its marks are the means around their 10% and 90% points. Its count includes its share of the bonds, so a formally empty shell has one too.", "Energies are from the valence-band top, and states are counted down to −17 eV. A shell may have gaps between its marks, so its centre is a mean and needn't be a level. Weight in a distant band can pull a mark far out, and the centre too.", "The shares of the highest filled and the lowest empty state are means over any states that are degenerate with them. Those within 0.3 eV can differ, since a flatter band nearby can outweigh that state.", "The rest of the states lies in shells that aren't named, such as most elements' outer s, or in no orbital, as between the atoms. At the lowest empty state it is so large that the named shells are a poor description. Most metals' empty p shells aren't projected on, so their neighbours' counts and shares take in part of that weight.", "The empty d shell of Ba is projected on for the shares, and not for the counts.", "The d shell of Ba is wide enough to take in part of the neighbours' states, so its weight in the filled states can be too high.", "These states are calculated without spin–orbit coupling, which would split Ba 5p, Se 4p and Te 5p.", "The remaining notes are on the crystal's structure and ground state.", "The gap in r²SCAN+rVV10 is typically 20 to 30% too narrow, by our tests.", "With spin–orbit coupling a gap in r²SCAN+rVV10 is usually too narrow, so it needn't be nearer the real one than the gap without."], "values": {"filled_shells": {"Ba 5p": {"electrons_per_atom": 6.0, "centre_eV": -13.0, "lower_mark_eV": -13.5, "upper_mark_eV": -12.3}, "Si 3p": {"electrons_per_atom": 2.5, "centre_eV": null, "lower_mark_eV": null, "upper_mark_eV": -2.8}, "Te 5s": {"electrons_per_atom": 1.8, "centre_eV": -10.29, "lower_mark_eV": -11.6, "upper_mark_eV": -6.7}, "Te 5p": {"electrons_per_atom": 4.9, "centre_eV": -1.67, "lower_mark_eV": -4.2, "upper_mark_eV": -0.5}, "Se 4p": {"electrons_per_atom": 4.9, "centre_eV": -2.29, "lower_mark_eV": -4.7, "upper_mark_eV": -0.9}}, "shares_within_0.3_eV_of_the_valence_band_top_percent": {"Te 5p": 79, "Se 4p": 14, "Ba 5d": 3, "Si 3p": 1, "the rest": 3}, "shares_within_0.3_eV_of_the_conduction_band_bottom_percent": {"Te 5p": 28, "Ba 5d": 20, "Si 3p": 6, "Se 4p": 6, "Te 5s": 3, "the rest": 37}, "shares_of_the_highest_filled_state_percent": {"Te 5p": 82, "Se 4p": 14, "Ba 5d": 2, "Si 3p": 1, "the rest": 2}, "shares_of_the_lowest_empty_state_percent": {"Te 5p": 29, "Ba 5d": 15, "Se 4p": 6, "Si 3p": 4, "Te 5s": 3, "the rest": 43}}, "structure": {"cell": {"a": 7.277, "b": 7.364, "c": 9.447, "alpha": 71.27, "beta": 89.91, "gamma": 89.97}, "sites": [["Ba", "1a", 0, 0, 0], ["Ba", "1a", 0.0003, 0.9572, 0.5092], ["Ba", "1a", 0.4804, 0.4639, 0.3772], ["Ba", "1a", 0.4864, 0.4251, 0.9035], ["Si", "1a", 0.487, 0.0049, 0.7416], ["Si", "1a", 0.9902, 0.4149, 0.1545], ["Te", "1a", 0.4928, 0.8086, 0.5677], ["Te", "1a", 0.494, 0.8429, 0.0202], ["Te", "1a", 0.754, 0.2279, 0.6791], ["Te", "1a", 0.9918, 0.6124, 0.3273], ["Te", "1a", 0.9946, 0.5866, 0.8785], ["Se", "1a", 0.2387, 0.216, 0.2095], ["Se", "1a", 0.2412, 0.2033, 0.6866], ["Se", "1a", 0.7433, 0.2169, 0.2097]], "relaxed_in": "r²SCAN+rVV10", "starting_structure": "a guess, made by putting other elements into another crystal's structure, and relaxing or resizing it with learned potentials"}, "ground_state": {"method": "r²SCAN+rVV10", "program": "our DFT code", "energy_above_hull_meV_per_atom": 7, "magnetic_order": "none"}, "notes_on_the_results": {"notes": ["Part of Si 3p lies far down, among the s bands, which pull its lower mark down to −11.8 eV, and can pull its centre too, which comes out at −5.34 eV, so neither is given as a value.", "The highest energy at which Ba 5p holds most of the states is −12.39 eV, and the next band begins 0.15 eV above that."]}, "run_times": {"this_property": ["Our DFT code, r²SCAN+rVV10 single point with density of states, 2 runs (14 atoms, 48 k-points, 448-point k-mesh for the density of states): 2.8 to 3.0 min each on 16 vCPUs (AMD EPYC).", "Of these, the runs added for the analysis of the shells (methods run: r²SCAN+rVV10) used 45 vCPU-minutes.", "Of these, the runs added for the analysis of the band edges (methods run: r²SCAN+rVV10) used 48 vCPU-minutes.", "A calculation may also rest on runs that weren't added for it."]}}